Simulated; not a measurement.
{"material": "R3m InSe(0001) on Pnma GeS(001)", "family": "junctions of semiconductors and insulators", "design": {"substrate": "GeS", "film": "InSe R3m", "fit": 1}, "method": "One abrupt interface between two stoichiometric slabs in vacuum, at 0 K, with the film strained to the substrate. Indices are on the axes of each space group's standard setting. Each crystal was relaxed beforehand in r²SCAN+rVV10 in VASP. The learned potential PET-MAD ranked its faces and endings, and with D3 chose the arrangement, and but for magnetic metals and some other magnets set the film's thinning and inner displacements and each slab's far face, which DFT holds as they are. r²SCAN+rVV10 in our DFT code (PAW, 480 eV, dipole correction) relaxed up to 6 Å on each side of the interface, and the same atoms of each slab alone, for up to three pairs of endings. The values are those of the pair with the highest work of separation less the cost of its two cuts, which is the potential's less what the bare slabs gain in DFT. Band edges are those of the unstrained bulk crystals in HSE06, plus any spin–orbit shift from r²SCAN in VASP, lined up by the atoms' potentials in each slab's middle, and followed to the interface along any field there.", "check_against_measurements": {"summary": "The valence offsets were compared with published measurements on 103 pairs, whatever face was measured, and the conduction offsets on 40, many of them derived from measured gaps. They were 0.91 and 0.93 eV off (root mean square). Half of the valence offsets were within 0.38 eV, but 19 missed by over 1 eV, and the worst by 3.9 eV. Sorted afterwards, those with a face that is said to be made neutral by a partly filled plane, or with a warning of a field, did no better than predicting no change, and those with a gap of over 6 eV were about 1.2 eV off. The work and the dipole are unchecked. About a fifth of the library was added after this comparison: most of its magnets, ordered alloys and semimetals, every crystal of over 24 atoms, and those with Pr, Nd or a noble gas.", "properties": {"valence offset": {"bar": "missed, with a mean error in a change of 0.92 eV, against a bar of 0.35 and 1.76 for predicting no change", "least_change_taken_as_resolved": "0.95 eV"}, "conduction offset": {"bar": "missed, with a mean error in a change of 0.70 eV, against a bar of 0.35 and 1.42 for predicting no change", "least_change_taken_as_resolved": "0.95 eV"}}}, "known_limit": "Our DFT code often warns that a k-mesh, which is shifted off Γ, lacks the crystal's symmetry. For 107 bulk crystals with that warning, the HSE06 gaps were within 0.1 eV of VASP's. Its effect on the slabs is untested.", "warnings": ["Nothing tests how far the two crystals would react in time, or whether this interface could be grown. Other faces, endings or oxygen contents can give very different values."], "substrate": {"formula": "GeS", "space_group": "Pnma", "lattice_lengths_A": [10.519, 3.602, 4.409], "face": "(001)", "cells_in_the_ending": 1, "outer_planes_before_relaxing": "Ge, S₂ at 1.6 Å, Ge at 2.2 Å", "on_the_relaxed_bare_face": "each element's outermost atom lies at a depth of 0.0 Å for Ge and 1.2 Å for S", "hse06_gap_eV": 1.69, "r2scan_rvv10_gap_without_spin_orbit_coupling_eV": 1.3, "spin_orbit_coupling_included": true, "bare_ionisation_energy_eV": 5.11, "bare_electron_affinity_eV": 3.42}, "film": {"formula": "InSe", "space_group": "R3m", "lattice_lengths_A": [4.022, 4.022, 25.297], "face": "(0001)", "cells_in_the_ending": 1, "outer_planes_before_relaxing": "Se, In at 1.3 Å", "on_the_relaxed_bare_face": "each element's outermost atom lies at a depth of 0.0 Å for Se and 1.2 Å for In", "note": "The lattice lengths are the unstrained crystal's, and the bare levels the strained film's.", "hse06_gap_eV": 1.12, "r2scan_rvv10_gap_without_spin_orbit_coupling_eV": 0.8, "spin_orbit_coupling_included": true, "bare_ionisation_energy_eV": 5.73, "bare_electron_affinity_eV": 4.61}, "fit": "5 cells of InSe(0001) on 2 of GeS(001), with [10-10] along [010], in 75.8 Å² and 140 atoms; the film is strained by +4.6% and +3.4% in the plane and −2.9% along its normal", "values": {"valence_offset_eV": -0.62, "conduction_offset_eV": -1.19, "work_of_separation_J_per_m2": 0.2, "shortest_distance_across_A": 3.31, "interface_dipole_eV": 0.0, "alignment": "staggered (type II), with the lower conduction edge in InSe and the higher valence edge in GeS"}, "standard_errors": {}, "definitions": {"valence_offset_eV": "The film's valence edge less the substrate's.", "conduction_offset_eV": "The film's conduction edge less the substrate's.", "work_of_separation_J_per_m2": "The energy to part the interface into two relaxed slabs, with the film still strained.", "shortest_distance_across_A": "The shortest distance between an atom of the substrate and one of the film.", "interface_dipole_eV": "How far joining raises the film's levels against the substrate's, from where a common vacuum level puts them."}, "search": ["the learned potential PET-MAD, with D3's dispersion, relaxed 32 placings, and has a work of separation of 0.20 J/m² for this one", "GeS ends, before relaxing and in one cell of its face, in Ge, S₂ at 1.6 Å, Ge at 2.2 Å", "InSe ends, before relaxing and in one cell of its face, in Se, In at 1.3 Å"], "other_endings": [], "bonding": "shortest distance across 3.31 Å (Se–Ge, the film's atom first); contacts within 1.17 times their covalent radii and 0.7 Å of both atoms' shortest: none", "structure": {"cell_A": [[-7.204, 0.0, 0.0], [-3.602, -10.519, 0.0], [0.0, 0.0, 60.48]], "symbols": "Ge S S Ge Ge S S Ge Ge S S Ge Ge S S Ge Ge S S Ge Ge S S Ge Ge S S Ge Ge S S Ge Ge S S Ge Ge S S Ge Ge S S Ge Ge S S Ge Ge S S Ge Ge S S Ge Ge S S Ge Ge S S Ge Ge S S Ge Ge S S Ge Ge S S Ge Ge S S Ge Se In In Se Se In In Se Se In In Se Se In In Se Se In In Se Se In In Se Se In In Se Se In In Se Se In In Se Se In In Se Se In In Se Se In In Se Se In In Se Se In In Se Se In In Se", "substrate_atoms": 80, "positions_from_the_learned_potential_A": [[-4.5, -10.05, 6.98], [-6.3, -9.04, 8.25], [-4.5, -1.59, 8.26], [-6.31, -6.6, 8.73], [-6.3, -1.27, 9.86], [-4.5, -6.89, 10.31], [-6.3, -3.63, 10.44], [-4.5, -9.26, 11.04], [-4.5, -3.94, 12.03], [-6.3, -8.91, 12.63], [-4.5, -1.59, 12.74], [-6.3, -6.56, 13.29], [-6.3, -1.3, 14.33], [-4.5, -6.85, 14.88], [-6.3, -3.66, 14.94], [-4.5, -9.22, 15.49], [-4.5, -3.96, 16.54], [-6.3, -8.92, 17.09], [-4.5, -1.59, 17.15], [-6.3, -6.56, 17.7], [-6.3, -1.3, 18.74], [-4.5, -6.85, 19.29], [-6.3, -3.66, 19.35], [-4.5, -9.22, 19.9], [-4.5, -3.96, 20.95], [-6.3, -8.92, 21.5], [-4.5, -1.59, 21.56], [-6.3, -6.56, 22.11], [-6.3, -1.3, 23.15], [-4.5, -6.86, 23.69], [-6.31, -3.64, 23.77], [-4.51, -9.21, 24.42], [-4.51, -3.98, 25.39], [-6.3, -8.89, 26.01], [-4.53, -1.61, 26.1], [-6.3, -6.5, 26.59], [-6.31, -1.34, 27.71], [-4.51, -6.85, 28.17], [-6.29, -3.77, 28.22], [-4.42, -4.74, 29.41], [-8.1, -10.05, 6.98], [-9.9, -9.04, 8.25], [-0.9, -1.59, 8.26], [-2.7, -6.6, 8.73], [-2.7, -1.27, 9.86], [-8.11, -6.89, 10.31], [-2.7, -3.63, 10.44], [-8.1, -9.26, 11.04], [-8.1, -3.94, 12.03], [-9.9, -8.91, 12.63], [-0.9, -1.59, 12.74], [-2.7, -6.56, 13.29], [-2.7, -1.3, 14.33], [-8.1, -6.85, 14.88], [-2.7, -3.66, 14.94], [-8.1, -9.22, 15.49], [-8.1, -3.96, 16.54], [-9.91, -8.92, 17.09], [-0.9, -1.59, 17.15], [-2.7, -6.56, 17.7], [-2.7, -1.3, 18.74], [-8.1, -6.85, 19.29], [-2.7, -3.66, 19.35], [-8.1, -9.22, 19.9], [-8.1, -3.96, 20.95], [-9.91, -8.92, 21.5], [-0.9, -1.59, 21.56], [-2.7, -6.56, 22.11], [-2.7, -1.3, 23.15], [-8.11, -6.86, 23.7], [-2.7, -3.65, 23.8], [-8.1, -9.21, 24.42], [-8.1, -3.98, 25.38], [-9.91, -8.92, 26.01], [-0.89, -1.61, 26.1], [-2.71, -6.54, 26.58], [-2.71, -1.37, 27.68], [-8.1, -6.85, 28.17], [-2.71, -3.78, 27.97], [-8.18, -4.73, 29.38], [-5.14, -2.85, 53.5], [-3.94, -0.74, 52.32], [-3.95, -0.74, 49.52], [-8.74, -4.95, 48.34], [-3.94, -0.74, 45.3], [-2.75, -2.85, 44.12], [-2.75, -2.84, 41.33], [-3.94, -0.74, 40.15], [-2.74, -2.85, 37.11], [-1.55, -0.74, 35.93], [-8.72, -9.16, 33.1], [-2.73, -2.83, 31.96], [-8.74, -4.95, 53.5], [-7.55, -2.85, 52.32], [-7.55, -2.84, 49.52], [-5.14, -7.05, 48.34], [-7.54, -2.85, 45.3], [-6.35, -4.95, 44.12], [-6.35, -4.95, 41.33], [-7.54, -2.84, 40.15], [-6.34, -4.95, 37.11], [-5.15, -2.84, 35.96], [-1.52, -0.72, 33.12], [-6.34, -4.97, 32.1], [-8.74, -9.16, 53.5], [-7.55, -7.05, 52.32], [-7.55, -7.05, 49.52], [-1.54, -0.74, 48.34], [-7.54, -7.05, 45.3], [-6.35, -9.16, 44.12], [-6.35, -9.16, 41.33], [-7.54, -7.05, 40.15], [-6.34, -9.16, 37.11], [-5.15, -7.06, 35.95], [-8.81, -4.96, 33.17], [-6.32, -9.17, 31.89], [-5.14, -7.05, 53.5], [-3.94, -4.95, 52.32], [-3.95, -4.95, 49.52], [-8.74, -9.16, 48.34], [-3.94, -4.95, 45.3], [-2.75, -7.05, 44.12], [-2.75, -7.05, 41.33], [-3.94, -4.95, 40.15], [-2.74, -7.05, 37.11], [-8.76, -4.95, 35.95], [-5.13, -2.8, 33.16], [-2.73, -7.06, 31.91], [-1.53, -0.74, 53.5], [-3.94, -9.16, 52.32], [-3.95, -9.16, 49.52], [-5.14, -2.84, 48.34], [-3.94, -9.16, 45.3], [-6.35, -0.74, 44.12], [-6.35, -0.74, 41.33], [-3.94, -9.16, 40.15], [-6.34, -0.74, 37.11], [-8.75, -9.16, 35.92], [-5.11, -7.12, 33.15], [-6.32, -0.75, 31.9]], "relaxed_positions_A": [[-4.5, -10.05, 6.98], [-6.3, -9.04, 8.25], [-4.5, -1.59, 8.26], [-6.31, -6.6, 8.73], [-6.3, -1.27, 9.86], [-4.5, -6.89, 10.31], [-6.3, -3.63, 10.44], [-4.5, -9.26, 11.04], [-4.5, -3.94, 12.03], [-6.3, -8.91, 12.63], [-4.5, -1.59, 12.74], [-6.3, -6.56, 13.29], [-6.3, -1.3, 14.33], [-4.5, -6.85, 14.88], [-6.3, -3.66, 14.94], [-4.5, -9.22, 15.49], [-4.5, -3.96, 16.54], [-6.3, -8.92, 17.09], [-4.5, -1.59, 17.15], [-6.3, -6.56, 17.7], [-6.3, -1.3, 18.74], [-4.5, -6.85, 19.29], [-6.3, -3.66, 19.35], [-4.5, -9.22, 19.9], [-4.5, -3.96, 20.95], [-6.3, -8.92, 21.5], [-4.5, -1.59, 21.56], [-6.3, -6.56, 22.11], [-6.3, -1.3, 23.15], [-4.5, -6.86, 23.7], [-6.31, -3.65, 23.78], [-4.51, -9.2, 24.41], [-4.51, -3.99, 25.37], [-6.3, -8.88, 26.01], [-4.52, -1.59, 26.04], [-6.3, -6.51, 26.56], [-6.31, -1.32, 27.64], [-4.52, -6.85, 28.18], [-6.3, -3.79, 28.12], [-4.43, -4.73, 29.32], [-8.1, -10.05, 6.98], [-9.9, -9.04, 8.25], [-0.9, -1.59, 8.26], [-2.7, -6.6, 8.73], [-2.7, -1.27, 9.86], [-8.11, -6.89, 10.31], [-2.7, -3.63, 10.44], [-8.1, -9.26, 11.04], [-8.1, -3.94, 12.03], [-9.9, -8.91, 12.63], [-0.9, -1.59, 12.74], [-2.7, -6.56, 13.29], [-2.7, -1.3, 14.33], [-8.1, -6.85, 14.88], [-2.7, -3.66, 14.94], [-8.1, -9.22, 15.49], [-8.1, -3.96, 16.54], [-9.91, -8.92, 17.09], [-0.9, -1.59, 17.15], [-2.7, -6.56, 17.7], [-2.7, -1.3, 18.74], [-8.1, -6.85, 19.29], [-2.7, -3.66, 19.35], [-8.1, -9.22, 19.9], [-8.1, -3.96, 20.95], [-9.91, -8.92, 21.5], [-0.9, -1.59, 21.56], [-2.7, -6.56, 22.11], [-2.7, -1.3, 23.15], [-8.11, -6.86, 23.7], [-2.7, -3.65, 23.81], [-8.1, -9.2, 24.41], [-8.1, -3.99, 25.37], [-9.91, -8.91, 26.01], [-0.89, -1.59, 26.05], [-2.7, -6.55, 26.57], [-2.71, -1.38, 27.63], [-8.1, -6.85, 28.18], [-2.71, -3.81, 27.87], [-8.19, -4.72, 29.3], [-5.13, -2.85, 53.46], [-3.93, -0.75, 52.28], [-3.94, -0.74, 49.47], [-8.73, -4.95, 48.29], [-3.93, -0.74, 45.26], [-2.74, -2.85, 44.08], [-2.74, -2.85, 41.28], [-3.93, -0.74, 40.1], [-2.73, -2.85, 37.07], [-1.54, -0.74, 35.89], [-8.72, -9.16, 33.07], [-2.73, -2.82, 31.93], [-8.73, -4.95, 53.46], [-7.54, -2.85, 52.28], [-7.54, -2.85, 49.47], [-5.13, -7.05, 48.29], [-7.53, -2.85, 45.26], [-6.34, -4.95, 44.08], [-6.34, -4.95, 41.28], [-7.53, -2.85, 40.1], [-6.33, -4.95, 37.07], [-5.14, -2.85, 35.91], [-1.52, -0.72, 33.09], [-6.33, -4.97, 32.03], [-8.73, -9.16, 53.46], [-7.54, -7.06, 52.28], [-7.54, -7.05, 49.47], [-1.53, -0.74, 48.29], [-7.53, -7.06, 45.26], [-6.34, -9.16, 44.08], [-6.34, -9.16, 41.28], [-7.53, -7.05, 40.1], [-6.33, -9.16, 37.07], [-5.14, -7.06, 35.9], [-8.78, -4.96, 33.1], [-6.32, -9.16, 31.88], [-5.13, -7.06, 53.46], [-3.93, -4.95, 52.28], [-3.94, -4.95, 49.47], [-8.73, -9.16, 48.29], [-3.93, -4.95, 45.26], [-2.74, -7.06, 44.08], [-2.74, -7.05, 41.28], [-3.93, -4.95, 40.1], [-2.73, -7.06, 37.07], [-8.75, -4.95, 35.9], [-5.13, -2.81, 33.12], [-2.72, -7.06, 31.89], [-1.52, -0.75, 53.46], [-3.93, -9.16, 52.28], [-3.94, -9.16, 49.47], [-5.13, -2.85, 48.29], [-3.93, -9.16, 45.26], [-6.34, -0.75, 44.08], [-6.34, -0.74, 41.28], [-3.93, -9.16, 40.1], [-6.33, -0.74, 37.07], [-8.74, -9.16, 35.88], [-5.1, -7.11, 33.11], [-6.33, -0.75, 31.89]], "largest_force_eV_per_A": 0.015}, "run_times": ["structure search with the learned potential PET-MAD and D3 (140 atoms): 285 s on 16 vCPUs (AMD EPYC).", "r²SCAN+rVV10 potentials and edges of a bulk crystal in our DFT code, 2 runs (4 to 8 atoms): 6 to 8 s each on 16 vCPUs (Intel Xeon).", "HSE06 band edges of a bulk crystal in our DFT code, 2 runs (4 to 8 atoms): 6 to 13 s each on 16 vCPUs (AMD EPYC).", "r²SCAN+rVV10 relaxation of a slab in our DFT code, 3 runs (60 to 140 atoms): 82 to 682 s each on 16 vCPUs (AMD EPYC).", "r²SCAN+rVV10 single point of a slab in our DFT code, 3 runs (60 to 140 atoms): 43 to 248 s each on 16 vCPUs (AMD EPYC)."]}